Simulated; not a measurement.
{"material": "P4/nmm ZrS(001) on P4₂/nmc HfO₂(001)", "family": "metals on semiconductors and insulators", "design": {"substrate": "HfO2 P4_2/nmc", "film": "ZrS", "fit": 1}, "method": "One abrupt interface between two stoichiometric slabs in vacuum, at 0 K, with the film strained to the substrate. Indices are on the axes of each space group's standard setting. Each crystal was relaxed beforehand in r²SCAN+rVV10 in VASP. The learned potential PET-MAD ranked its faces and endings, and with D3 chose the arrangement, and but for magnetic metals and some other magnets set the film's thinning and inner displacements and each slab's far face, which DFT holds as they are. r²SCAN+rVV10 in our DFT code (PAW, 480 eV, dipole correction) relaxed up to 6 Å on each side of the interface, and the same atoms of each slab alone, for up to three pairs of endings. The values are those of the pair with the highest work of separation less the cost of its two cuts, which is the potential's less what the bare slabs gain in DFT. Band edges are those of the unstrained bulk crystals in HSE06, plus any spin–orbit shift from r²SCAN in VASP, lined up by the atoms' potentials in each slab's middle, and followed to the interface along any field there.", "check_against_measurements": {"summary": "The barriers were compared with published measurements on 249 pairs, whatever face was measured and with a pair's two barriers related by its measured gap, and were 0.45 eV off for electrons and 0.53 for holes (root mean square), with the largest misses on wide gaps. Their differences between two substrates under one metal beat predicting none, though for electrons only narrowly without the gaps of over 5 eV, but those between two metals on one substrate didn't: they were 0.44 eV off against 0.38, though 70% of those measured at 0.2 eV or more had the right sign. The works were compared with those of 62 pairs, mostly from liquid drops on ceramics or glass and then raised by 28% (the median by which the solid metals' calculated surface energies exceed their liquids' measured surface tensions), and were 0.76 J/m² too high on average, most of all on nitrides, SiC and diamond, and their differences were worse than predicting none (1.04 against 0.54 J/m²). The dipole is unchecked. Where two metals' barriers were calculated to differ by 0.65 eV or more, the measured difference was typically a third of that, so a ranking of metals is the calculation's, and may not hold in real contacts. The 25 electron barriers that were calculated at 0.6 eV or less, with 1.5 eV or more for holes, were 0.5 eV too low on average. About a fifth of the library was added after this comparison: most of its magnets, ordered alloys and semimetals, every crystal of over 24 atoms, and those with Pr, Nd or a noble gas. Eleven electron barriers with those metals, seven of them Cr's, were then 0.77 eV off, or 0.43 without Cr on BN, which was 2.2 eV too low. Three more were stopped unfinished.", "properties": {"electron barrier": {"bar": "missed, with an error in a change of substrate of 0.63 eV, against a bar of 0.40 and 1.31 for predicting no change", "least_change_taken_as_resolved": "0.65 eV"}, "hole barrier": {"bar": "missed, with an error in a change of substrate of 0.80 eV, against a bar of 0.40 and 1.71 for predicting no change", "least_change_taken_as_resolved": "0.8 eV"}}, "failed": {"a barrier's change between two metals on one substrate": "an error of 0.44 eV, against a bar of 0.40 and 0.38 for predicting no change", "work of separation": "an error in a change of 1.04 J/m², against a bar of 0.45 and 0.54 for predicting no change"}}, "known_limit": "Against measurements of liquid metals on crystals with a gap, this method's works of separation did worse than predicting no change. They are those of ideal, clean faces, and can be many times the measured ones, above all on diamond, SiC and nitrides.", "warnings": ["Nothing tests how far the two crystals would react in time, or whether this interface could be grown. Other faces, endings or oxygen contents can give very different values."], "substrate": {"formula": "HfO2", "space_group": "P4_2/nmc", "lattice_lengths_A": [3.564, 3.564, 5.152], "face": "(001)", "cells_in_the_ending": 1, "outer_planes_before_relaxing": "O, Hf at 1.0 Å, O at 2.1 Å, O at 2.6 Å", "on_the_relaxed_bare_face": "each element's outermost atom lies at a depth of 0.0 Å for O and 0.9 Å for Hf", "hse06_gap_eV": 6.3, "r2scan_rvv10_gap_without_spin_orbit_coupling_eV": 5.16, "spin_orbit_coupling_included": true, "bare_ionisation_energy_eV": 9.08, "bare_electron_affinity_eV": 2.78}, "film": {"formula": "ZrS", "space_group": "P4/nmm", "lattice_lengths_A": [3.592, 3.592, 5.526], "face": "(001)", "cells_in_the_ending": 1, "outer_planes_before_relaxing": "S, Zr at 0.6 Å, Zr at 2.7 Å", "on_the_relaxed_bare_face": "each element's outermost atom lies at a depth of 0.0 Å for S and 0.8 Å for Zr", "note": "The lattice lengths are the unstrained crystal's, and the bare levels the strained film's.", "bare_work_function_eV": 3.53}, "fit": "1 cell of ZrS(001) on 1 of HfO₂(001), with [010] along [100], in 12.7 Å² and 33 atoms; the film is strained by −0.8% and −0.8% in the plane and +1.2% along its normal", "values": {"electron_barrier_eV": 1.16, "hole_barrier_eV": 5.14, "work_of_separation_J_per_m2": 1.84, "shortest_distance_across_A": 2.22, "interface_dipole_eV": -0.41}, "standard_errors": {}, "definitions": {"electron_barrier_eV": "The substrate's conduction edge less the Fermi level.", "hole_barrier_eV": "The Fermi level less the substrate's valence edge.", "work_of_separation_J_per_m2": "The energy to part the interface into two relaxed slabs, with the film still strained.", "shortest_distance_across_A": "The shortest distance between an atom of the substrate and one of the film.", "interface_dipole_eV": "How far joining raises the film's levels against the substrate's, from where a common vacuum level puts them."}, "search": ["the learned potential PET-MAD, with D3's dispersion, relaxed 32 placings, and has a work of separation of 1.79 J/m² for this one", "HfO₂ ends, before relaxing and in one cell of its face, in O, Hf at 1.0 Å, O at 2.1 Å, O at 2.6 Å", "ZrS ends, before relaxing and in one cell of its face, in S, Zr at 0.6 Å, Zr at 2.7 Å"], "other_endings": [], "bonding": "shortest distance across 2.22 Å (Zr–O, the film's atom first); contacts within 1.17 times their covalent radii and 0.7 Å of both atoms' shortest: Zr–O 7.9 per nm² at 2.22 Å, S–Hf 15.7 per nm² at 3.03–3.06 Å", "structure": {"cell_A": [[3.564, 0.0, 0.0], [0.0, 3.564, 0.0], [0.0, 0.0, 48.0]], "symbols": "O Hf O O Hf O O Hf O O Hf O O Hf O O Hf O O Hf O S Zr Zr S S Zr Zr S S Zr Zr S", "substrate_atoms": 21, "positions_from_the_learned_potential_A": [[1.76, 0.01, 7.02], [1.76, 1.79, 7.96], [3.54, 1.79, 8.9], [1.76, 0.01, 9.63], [3.54, 0.0, 10.6], [3.56, 1.78, 11.6], [1.78, 0.0, 12.2], [1.78, 1.78, 13.21], [0.0, 1.78, 14.25], [1.78, 0.0, 14.75], [0.0, 0.0, 15.79], [0.0, 1.78, 16.83], [1.78, 0.0, 17.33], [1.78, 1.78, 18.36], [0.0, 1.81, 19.43], [1.77, 0.03, 19.97], [3.56, 0.03, 20.94], [3.31, 1.81, 21.97], [1.51, 0.03, 22.66], [1.67, 1.81, 23.56], [3.43, 1.83, 24.54], [3.42, 1.83, 40.98], [1.64, 0.05, 40.24], [3.42, 1.83, 38.3], [1.64, 0.05, 37.57], [3.42, 1.84, 35.23], [1.64, 0.06, 34.57], [3.42, 1.84, 32.52], [1.64, 0.06, 31.86], [3.42, 1.84, 29.55], [1.64, 0.05, 28.81], [3.43, 1.83, 26.78], [1.65, 0.05, 26.14]], "relaxed_positions_A": [[1.76, 0.01, 7.02], [1.76, 1.79, 7.96], [3.54, 1.79, 8.9], [1.76, 0.01, 9.63], [3.54, 0.0, 10.6], [3.56, 1.78, 11.6], [1.78, 0.0, 12.2], [1.78, 1.78, 13.21], [0.0, 1.78, 14.25], [1.78, 0.0, 14.75], [0.0, 0.0, 15.79], [0.0, 1.78, 16.83], [1.78, 0.0, 17.33], [1.78, 1.78, 18.36], [-0.0, 1.79, 19.38], [1.77, 0.01, 19.95], [3.57, 0.02, 20.96], [3.46, 1.8, 21.95], [1.65, 0.02, 22.62], [1.66, 1.8, 23.58], [3.44, 1.82, 24.5], [3.43, 1.82, 40.82], [1.65, 0.04, 40.07], [3.44, 1.82, 38.14], [1.66, 0.04, 37.4], [3.44, 1.83, 35.06], [1.66, 0.05, 34.41], [3.44, 1.83, 32.36], [1.66, 0.05, 31.7], [3.44, 1.83, 29.5], [1.66, 0.05, 28.79], [3.44, 1.83, 26.72], [1.66, 0.04, 26.05]], "largest_force_eV_per_A": 0.041}, "run_times": ["structure search with the learned potential PET-MAD and D3 (33 atoms): 81 s on 16 vCPUs (AMD EPYC).", "r²SCAN+rVV10 potentials and edges of a bulk crystal in our DFT code (6 atoms): 4 s on 16 vCPUs (AMD EPYC).", "HSE06 band edges of a bulk crystal in our DFT code (6 atoms): 7 s on 16 vCPUs (AMD EPYC).", "r²SCAN+rVV10 relaxation of a slab in our DFT code, 3 runs (12 to 33 atoms): 31 to 250 s each on 16 vCPUs (Intel Xeon).", "r²SCAN+rVV10 single point of a slab in our DFT code, 3 runs (12 to 33 atoms): 14 to 106 s each on 16 vCPUs (Intel Xeon)."]}